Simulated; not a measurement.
{"material": "F-43m InSb(110) on Fm-3m CeO₂(110)", "family": "junctions of semiconductors and insulators", "design": {"substrate": "CeO2", "film": "InSb", "fit": 1}, "method": "One abrupt interface between two stoichiometric slabs in vacuum, at 0 K, with the film strained to the substrate. Indices are on the axes of each space group's standard setting. Each crystal was relaxed beforehand in r²SCAN+rVV10 in VASP. The learned potential PET-MAD ranked its faces and endings, and with D3 chose the arrangement, and but for magnetic metals and some other magnets set the film's thinning and inner displacements and each slab's far face, which DFT holds as they are. r²SCAN+rVV10 in our DFT code (PAW, 480 eV, dipole correction) relaxed up to 6 Å on each side of the interface, and the same atoms of each slab alone, for up to three pairs of endings. The values are those of the pair with the highest work of separation less the cost of its two cuts, which is the potential's less what the bare slabs gain in DFT. Band edges are those of the unstrained bulk crystals in HSE06, plus any spin–orbit shift from r²SCAN in VASP, lined up by the atoms' potentials in each slab's middle, and followed to the interface along any field there.", "check_against_measurements": {"summary": "The valence offsets were compared with published measurements on 103 pairs, whatever face was measured, and the conduction offsets on 40, many of them derived from measured gaps. They were 0.91 and 0.93 eV off (root mean square). Half of the valence offsets were within 0.38 eV, but 19 missed by over 1 eV, and the worst by 3.9 eV. Sorted afterwards, those with a face that is said to be made neutral by a partly filled plane, or with a warning of a field, did no better than predicting no change, and those with a gap of over 6 eV were about 1.2 eV off. The work and the dipole are unchecked. About a fifth of the library was added after this comparison: most of its magnets, ordered alloys and semimetals, every crystal of over 24 atoms, and those with Pr, Nd or a noble gas.", "properties": {"valence offset": {"bar": "missed, with a mean error in a change of 0.92 eV, against a bar of 0.35 and 1.76 for predicting no change", "least_change_taken_as_resolved": "0.95 eV"}, "conduction offset": {"bar": "missed, with a mean error in a change of 0.70 eV, against a bar of 0.35 and 1.42 for predicting no change", "least_change_taken_as_resolved": "0.95 eV"}}}, "known_limit": "Our DFT code often warns that a k-mesh, which is shifted off Γ, lacks the crystal's symmetry. For 107 bulk crystals with that warning, the HSE06 gaps were within 0.1 eV of VASP's. Its effect on the slabs is untested.", "warnings": ["Nothing tests how far the two crystals would react in time, or whether this interface could be grown. Other faces, endings or oxygen contents can give very different values."], "caution": "Some of these results are doubtful; see the notes after them.", "substrate": {"formula": "CeO2", "space_group": "Fm-3m", "lattice_lengths_A": [5.422, 5.422, 5.422], "face": "(110)", "cells_in_the_ending": 1, "outer_planes_before_relaxing": "CeO₂, CeO₂ at 1.9 Å", "on_the_relaxed_bare_face": "each element's outermost atom lies at a depth of 0.0 Å for O and 0.1 Å for Ce", "hse06_gap_eV": 3.48, "r2scan_rvv10_gap_without_spin_orbit_coupling_eV": 2.23, "spin_orbit_coupling_included": true, "bare_ionisation_energy_eV": 6.04, "bare_electron_affinity_eV": 2.57}, "film": {"formula": "InSb", "space_group": "F-43m", "lattice_lengths_A": [6.528, 6.528, 6.528], "face": "(110)", "cells_in_the_ending": 1, "outer_planes_before_relaxing": "InSb, InSb at 2.3 Å", "on_the_relaxed_bare_face": "each element's outermost atom lies at a depth of 0.0 Å for Sb and 0.8 Å for In", "note": "The lattice lengths are the unstrained crystal's, and the bare levels the strained film's.", "hse06_gap_eV": 0.09, "r2scan_rvv10_gap_without_spin_orbit_coupling_eV": 0.09, "spin_orbit_coupling_included": true, "bare_ionisation_energy_eV": 4.66, "bare_electron_affinity_eV": 4.57}, "fit": "2 cells of InSb(110) on 3 of CeO₂(110), with [001] along [1-1-2], in 62.4 Å² and 130 atoms; the film is strained by +1.7% and +1.7% in the plane and −1.1% along its normal", "values": {"valence_offset_eV": 2.01, "conduction_offset_eV": -1.38, "work_of_separation_J_per_m2": 0.42, "shortest_distance_across_A": 2.04, "interface_dipole_eV": 0.63, "alignment": "straddling (type I), with the lower conduction edge in InSb and the higher valence edge in InSb"}, "standard_errors": {}, "definitions": {"valence_offset_eV": "The film's valence edge less the substrate's.", "conduction_offset_eV": "The film's conduction edge less the substrate's.", "work_of_separation_J_per_m2": "The energy to part the interface into two relaxed slabs, with the film still strained.", "shortest_distance_across_A": "The shortest distance between an atom of the substrate and one of the film.", "interface_dipole_eV": "How far joining raises the film's levels against the substrate's, from where a common vacuum level puts them."}, "search": ["the learned potential PET-MAD, with D3's dispersion, relaxed 32 placings, and has a work of separation of 0.75 J/m² for this one", "CeO₂ ends, before relaxing and in one cell of its face, in CeO₂, CeO₂ at 1.9 Å", "InSb ends, before relaxing and in one cell of its face, in InSb, InSb at 2.3 Å"], "other_endings": [], "bonding": "shortest distance across 2.04 Å (Sb–O, the film's atom first); contacts within 1.17 times their covalent radii and 0.7 Å of both atoms' shortest: Sb–O 1.6 per nm² at 2.04 Å, In–O 3.2 per nm² at 2.08–2.13 Å, Sb–Ce 1.6 per nm² at 3.19 Å", "structure": {"cell_A": [[3.834, 5.422, 0.0], [-7.668, 5.422, 0.0], [0.0, 0.0, 53.76]], "symbols": "Ce O O Ce O O Ce O O Ce O O Ce O O Ce O O Ce O O Ce O O Ce O O Ce O O Ce O O Ce O O Ce O O Ce O O Ce O O Ce O O Ce O O Ce O O Ce O O Ce O O Ce O O Ce O O Ce O O Ce O O Ce O O Ce O O Ce O O Ce O O Ce O O Ce O O In Sb In Sb In Sb In Sb In Sb In Sb In Sb In Sb In Sb In Sb In Sb In Sb In Sb In Sb In Sb In Sb In Sb In Sb In Sb In Sb", "substrate_atoms": 90, "positions_from_the_learned_potential_A": [[-1.92, 8.13, 6.85], [-3.84, 9.41, 6.72], [0.0, 6.84, 6.72], [-3.83, 5.42, 8.48], [-1.91, 6.78, 8.59], [-1.92, 9.48, 8.59], [-1.92, 8.13, 10.55], [-3.84, 9.48, 10.51], [-3.83, 6.78, 10.51], [-0.0, 5.42, 12.42], [-1.92, 6.78, 12.42], [-1.92, 9.49, 12.42], [-1.92, 8.13, 14.34], [-3.83, 4.07, 14.34], [-3.83, 6.78, 14.34], [-3.83, 5.42, 16.25], [-1.92, 6.78, 16.25], [-1.92, 9.49, 16.25], [-1.92, 8.13, 18.17], [-3.83, 9.49, 18.17], [-0.0, 6.78, 18.17], [-3.82, 5.43, 20.04], [-1.89, 6.78, 20.1], [-1.94, 9.49, 20.12], [-1.92, 8.16, 22.0], [-3.92, 9.48, 22.03], [-3.75, 6.74, 22.07], [-3.88, 5.39, 23.83], [-1.97, 6.72, 24.3], [-5.73, 4.1, 23.71], [-5.75, 8.13, 6.85], [-0.01, 3.99, 6.72], [-3.83, 6.84, 6.72], [-3.83, 10.84, 8.48], [-5.75, 6.78, 8.59], [1.92, 4.06, 8.59], [-5.75, 8.13, 10.55], [-0.0, 4.06, 10.51], [0.0, 1.35, 10.51], [-3.83, 5.42, 12.42], [-5.75, 6.78, 12.42], [1.92, 4.07, 12.42], [1.92, 2.71, 14.34], [-3.83, 9.49, 14.34], [0.0, 1.36, 14.34], [0.0, 0.0, 16.25], [-5.75, 6.78, 16.25], [1.92, 4.07, 16.25], [1.92, 2.71, 18.17], [0.0, 4.07, 18.17], [-3.83, 6.78, 18.17], [3.8, 5.42, 20.03], [-5.74, 6.78, 20.16], [1.91, 4.07, 20.08], [-5.73, 8.09, 22.05], [0.07, 4.04, 22.07], [-0.07, 1.35, 22.03], [-7.56, 5.45, 23.76], [-5.74, 6.73, 23.83], [1.92, 4.15, 24.29], [-1.92, 2.71, 6.85], [-3.84, 3.99, 6.72], [0.0, 1.42, 6.72], [0.0, 5.42, 8.48], [-1.91, 1.36, 8.59], [-1.92, 4.06, 8.59], [-1.92, 2.71, 10.55], [-3.84, 4.06, 10.51], [0.0, 6.78, 10.51], [-0.0, 0.0, 12.42], [1.92, 6.78, 12.42], [-1.92, 4.07, 12.42], [-1.92, 2.71, 14.34], [-0.0, 4.07, 14.34], [-0.0, 6.78, 14.34], [0.0, 5.42, 16.25], [1.92, 6.78, 16.25], [-1.92, 4.07, 16.25], [-1.92, 2.71, 18.17], [-3.83, 4.07, 18.17], [-0.0, 1.36, 18.17], [0.01, 5.42, 20.03], [1.88, 6.79, 20.12], [-1.88, 4.07, 20.13], [-1.94, 2.76, 22.04], [-3.81, 4.06, 21.97], [-0.01, 6.74, 22.15], [-0.09, 5.34, 23.82], [-1.86, 1.48, 24.25], [-1.95, 4.16, 23.85], [-5.12, 6.13, 46.24], [-2.42, 5.87, 47.04], [-1.57, 7.06, 44.59], [-2.55, 9.74, 44.51], [-5.39, 5.74, 42.25], [-2.53, 5.72, 42.25], [-1.55, 7.1, 39.97], [-2.53, 9.79, 39.97], [-5.39, 5.74, 37.69], [-2.53, 5.72, 37.69], [-1.55, 7.1, 35.4], [-2.53, 9.79, 35.4], [-5.39, 5.74, 33.12], [-2.53, 5.72, 33.12], [-1.55, 7.1, 30.84], [-2.53, 9.79, 30.84], [-5.26, 5.8, 28.75], [-2.45, 5.8, 28.41], [-1.53, 7.45, 26.22], [-6.36, 4.57, 26.55], [-1.28, 3.42, 46.24], [1.41, 3.16, 47.04], [2.26, 4.35, 44.59], [1.29, 7.03, 44.51], [-1.55, 3.03, 42.25], [1.31, 3.01, 42.25], [2.28, 4.39, 39.97], [1.31, 7.08, 39.97], [-1.55, 3.03, 37.69], [1.31, 3.01, 37.69], [2.28, 4.39, 35.4], [1.31, 7.08, 35.4], [-1.55, 3.03, 33.12], [1.31, 3.01, 33.12], [2.28, 4.39, 30.84], [1.31, 7.08, 30.84], [-1.58, 3.09, 28.54], [1.25, 2.95, 28.62], [2.27, 4.22, 26.4], [1.39, 7.0, 26.19]], "relaxed_positions_A": [[-1.92, 8.13, 6.85], [-3.84, 9.41, 6.72], [0.0, 6.84, 6.72], [-3.83, 5.42, 8.48], [-1.91, 6.78, 8.59], [-1.92, 9.48, 8.59], [-1.92, 8.13, 10.55], [-3.84, 9.48, 10.51], [-3.83, 6.78, 10.51], [0.0, 5.42, 12.42], [-1.92, 6.78, 12.42], [-1.92, 9.49, 12.42], [-1.92, 8.13, 14.34], [-3.83, 4.07, 14.34], [-3.83, 6.78, 14.34], [-3.83, 5.42, 16.25], [-1.92, 6.78, 16.25], [-1.92, 9.49, 16.25], [-1.92, 8.13, 18.17], [-3.83, 9.49, 18.17], [0.0, 6.78, 18.17], [-3.82, 5.42, 20.05], [-1.89, 6.78, 20.1], [-1.94, 9.49, 20.11], [-1.91, 8.15, 22.0], [-3.91, 9.48, 22.04], [-3.75, 6.74, 22.06], [-3.88, 5.39, 23.81], [-1.96, 6.72, 24.32], [-5.72, 4.08, 23.76], [-5.75, 8.13, 6.85], [-0.01, 3.99, 6.72], [-3.83, 6.84, 6.72], [-3.83, 10.84, 8.48], [-5.75, 6.78, 8.59], [1.92, 4.06, 8.59], [-5.75, 8.13, 10.55], [-0.0, 4.06, 10.51], [0.0, 1.35, 10.51], [-3.83, 5.42, 12.42], [-5.75, 6.78, 12.42], [1.92, 4.07, 12.42], [1.92, 2.71, 14.34], [-3.83, 9.49, 14.34], [0.0, 1.36, 14.34], [0.0, 0.0, 16.25], [-5.75, 6.78, 16.25], [1.92, 4.07, 16.25], [1.92, 2.71, 18.17], [0.0, 4.07, 18.17], [-3.83, 6.78, 18.17], [3.81, 5.41, 20.05], [-5.74, 6.77, 20.15], [1.91, 4.06, 20.09], [-5.73, 8.08, 22.04], [0.07, 4.04, 22.08], [-0.07, 1.34, 22.04], [-7.55, 5.43, 23.76], [-5.73, 6.71, 23.84], [1.93, 4.13, 24.34], [-1.92, 2.71, 6.85], [-3.84, 3.99, 6.72], [0.0, 1.42, 6.72], [0.0, 5.42, 8.48], [-1.91, 1.36, 8.59], [-1.92, 4.06, 8.59], [-1.92, 2.71, 10.55], [-3.84, 4.06, 10.51], [0.0, 6.78, 10.51], [0.0, 0.0, 12.42], [1.92, 6.78, 12.42], [-1.92, 4.07, 12.42], [-1.92, 2.71, 14.34], [0.0, 4.07, 14.34], [0.0, 6.78, 14.34], [0.0, 5.42, 16.25], [1.92, 6.78, 16.25], [-1.92, 4.07, 16.25], [-1.92, 2.71, 18.17], [-3.83, 4.07, 18.17], [0.0, 1.36, 18.17], [0.01, 5.42, 20.06], [1.88, 6.78, 20.12], [-1.88, 4.06, 20.12], [-1.94, 2.74, 22.04], [-3.82, 4.05, 21.97], [-0.02, 6.74, 22.15], [-0.09, 5.32, 23.83], [-1.9, 1.44, 24.24], [-1.95, 4.14, 23.87], [-5.12, 6.16, 46.3], [-2.43, 5.9, 47.11], [-1.58, 7.09, 44.65], [-2.56, 9.77, 44.58], [-5.39, 5.77, 42.32], [-2.53, 5.75, 42.32], [-1.56, 7.13, 40.03], [-2.53, 9.82, 40.03], [-5.39, 5.77, 37.75], [-2.53, 5.75, 37.75], [-1.56, 7.13, 35.47], [-2.53, 9.82, 35.47], [-5.39, 5.77, 33.18], [-2.53, 5.75, 33.18], [-1.56, 7.13, 30.9], [-2.53, 9.82, 30.9], [-5.23, 5.83, 28.81], [-2.41, 5.88, 28.44], [-1.5, 7.57, 26.17], [-6.44, 4.62, 26.65], [-1.29, 3.45, 46.3], [1.41, 3.19, 47.11], [2.25, 4.38, 44.65], [1.28, 7.06, 44.58], [-1.56, 3.06, 42.32], [1.3, 3.04, 42.32], [2.28, 4.41, 40.03], [1.3, 7.1, 40.03], [-1.56, 3.06, 37.75], [1.3, 3.04, 37.75], [2.28, 4.41, 35.47], [1.3, 7.1, 35.47], [-1.56, 3.06, 33.18], [1.3, 3.04, 33.18], [2.28, 4.41, 30.9], [1.3, 7.1, 30.9], [-1.6, 3.15, 28.62], [1.23, 2.97, 28.69], [2.23, 4.27, 26.45], [1.41, 7.07, 26.2]], "largest_force_eV_per_A": 0.038}, "notes_on_the_results": {"warnings": ["r²SCAN inverts InSb's bands, at least with spin–orbit coupling, so its shifts are those of its p and s levels at Γ, which were told apart once beforehand. Its edges are less sure for that.", "The joined cell has next to no gap in r²SCAN, so the offsets depend on how the states there are filled."]}, "run_times": ["structure search with the learned potential PET-MAD and D3 (130 atoms): 293 s on 16 vCPUs (AMD EPYC).", "r²SCAN+rVV10 potentials and edges of a bulk crystal in our DFT code (3 atoms): 14 s on 16 vCPUs (AMD EPYC).", "HSE06 band edges of a bulk crystal in our DFT code (3 atoms): 74 s on 16 vCPUs (AMD EPYC).", "r²SCAN+rVV10 potentials and edges of a bulk crystal in our DFT code (2 atoms): 5 s on 16 vCPUs (AMD EPYC).", "HSE06 band edges of a bulk crystal in our DFT code (2 atoms): 6 s on 16 vCPUs (AMD EPYC).", "r²SCAN+rVV10 relaxation of a slab in our DFT code, 2 runs (90 to 130 atoms): 843 to 15,748 s each on 16 vCPUs (AMD EPYC, Intel Xeon).", "r²SCAN+rVV10 single point of a slab in our DFT code, 2 runs (90 to 130 atoms): 220 to 3,723 s each on 16 vCPUs (AMD EPYC, Intel Xeon).", "r²SCAN+rVV10 relaxation of a slab in our DFT code (40 atoms): 35 s on 16 vCPUs (Intel Xeon).", "r²SCAN+rVV10 single point of a slab in our DFT code (40 atoms): 22 s on 16 vCPUs (AMD EPYC)."]}